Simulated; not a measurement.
{"material": "Fm-3m ScAs(100) on F-43m ZnSe(110)", "family": "metals on semiconductors and insulators", "design": {"substrate": "ZnSe", "film": "ScAs", "fit": 1}, "method": "One abrupt interface between two stoichiometric slabs in vacuum, at 0 K, with the film strained to the substrate. Indices are on the axes of each space group's standard setting. Each crystal was relaxed beforehand in r²SCAN+rVV10 in VASP. The learned potential PET-MAD ranked its faces and endings, and with D3 chose the arrangement, and but for magnetic metals and some other magnets set the film's thinning and inner displacements and each slab's far face, which DFT holds as they are. r²SCAN+rVV10 in our DFT code (PAW, 480 eV, dipole correction) relaxed up to 6 Å on each side of the interface, and the same atoms of each slab alone, for up to three pairs of endings. The values are those of the pair with the highest work of separation less the cost of its two cuts, which is the potential's less what the bare slabs gain in DFT. Band edges are those of the unstrained bulk crystals in HSE06, plus any spin–orbit shift from r²SCAN in VASP, lined up by the atoms' potentials in each slab's middle, and followed to the interface along any field there.", "check_against_measurements": {"summary": "The barriers were compared with published measurements on 249 pairs, whatever face was measured and with a pair's two barriers related by its measured gap, and were 0.45 eV off for electrons and 0.53 for holes (root mean square), with the largest misses on wide gaps. Their differences between two substrates under one metal beat predicting none, though for electrons only narrowly without the gaps of over 5 eV, but those between two metals on one substrate didn't: they were 0.44 eV off against 0.38, though 70% of those measured at 0.2 eV or more had the right sign. The works were compared with those of 62 pairs, mostly from liquid drops on ceramics or glass and then raised by 28% (the median by which the solid metals' calculated surface energies exceed their liquids' measured surface tensions), and were 0.76 J/m² too high on average, most of all on nitrides, SiC and diamond, and their differences were worse than predicting none (1.04 against 0.54 J/m²). The dipole is unchecked. Where two metals' barriers were calculated to differ by 0.65 eV or more, the measured difference was typically a third of that, so a ranking of metals is the calculation's, and may not hold in real contacts. The 25 electron barriers that were calculated at 0.6 eV or less, with 1.5 eV or more for holes, were 0.5 eV too low on average. About a fifth of the library was added after this comparison: most of its magnets, ordered alloys and semimetals, every crystal of over 24 atoms, and those with Pr, Nd or a noble gas. Eleven electron barriers with those metals, seven of them Cr's, were then 0.77 eV off, or 0.43 without Cr on BN, which was 2.2 eV too low. Three more were stopped unfinished.", "properties": {"electron barrier": {"bar": "missed, with an error in a change of substrate of 0.63 eV, against a bar of 0.40 and 1.31 for predicting no change", "least_change_taken_as_resolved": "0.65 eV"}, "hole barrier": {"bar": "missed, with an error in a change of substrate of 0.80 eV, against a bar of 0.40 and 1.71 for predicting no change", "least_change_taken_as_resolved": "0.8 eV"}}, "failed": {"a barrier's change between two metals on one substrate": "an error of 0.44 eV, against a bar of 0.40 and 0.38 for predicting no change", "work of separation": "an error in a change of 1.04 J/m², against a bar of 0.45 and 0.54 for predicting no change"}}, "known_limit": "Against measurements of liquid metals on crystals with a gap, this method's works of separation did worse than predicting no change. They are those of ideal, clean faces, and can be many times the measured ones, above all on diamond, SiC and nitrides. Our DFT code often warns that a k-mesh, which is shifted off Γ, lacks the crystal's symmetry. For 107 bulk crystals with that warning, the HSE06 gaps were within 0.1 eV of VASP's. Its effect on the slabs is untested.", "warnings": ["Nothing tests how far the two crystals would react in time, or whether this interface could be grown. Other faces, endings or oxygen contents can give very different values."], "caution": "Some of these results are doubtful; see the notes after them.", "substrate": {"formula": "ZnSe", "space_group": "F-43m", "lattice_lengths_A": [5.645, 5.645, 5.645], "face": "(110)", "cells_in_the_ending": 1, "outer_planes_before_relaxing": "ZnSe, ZnSe at 2.0 Å", "on_the_relaxed_bare_face": "each element's outermost atom lies at a depth of 0.0 Å for Se and 0.6 Å for Zn", "hse06_gap_eV": 2.34, "r2scan_rvv10_gap_without_spin_orbit_coupling_eV": 1.87, "spin_orbit_coupling_included": true, "bare_ionisation_energy_eV": 6.18, "bare_electron_affinity_eV": 3.83}, "film": {"formula": "ScAs", "space_group": "Fm-3m", "lattice_lengths_A": [5.47, 5.47, 5.47], "face": "(100)", "cells_in_the_ending": 1, "outer_planes_before_relaxing": "ScAs, ScAs at 2.7 Å", "on_the_relaxed_bare_face": "each element's outermost atom lies at a depth of 0.0 Å for As and 0.2 Å for Sc", "note": "The lattice lengths are the unstrained crystal's, and the bare levels the strained film's.", "bare_work_function_eV": 4.31}, "fit": "3 cells of ScAs(100) on 2 of ZnSe(110), with [011] along [1-10], in 45.1 Å² and 70 atoms; the film is strained by +3.2% and −2.7% in the plane and +0.1% along its normal", "values": {"electron_barrier_eV": 1.18, "hole_barrier_eV": 1.16, "work_of_separation_J_per_m2": 0.78, "shortest_distance_across_A": 2.54, "interface_dipole_eV": -0.7}, "standard_errors": {}, "definitions": {"electron_barrier_eV": "The substrate's conduction edge less the Fermi level.", "hole_barrier_eV": "The Fermi level less the substrate's valence edge.", "work_of_separation_J_per_m2": "The energy to part the interface into two relaxed slabs, with the film still strained.", "shortest_distance_across_A": "The shortest distance between an atom of the substrate and one of the film.", "interface_dipole_eV": "How far joining raises the film's levels against the substrate's, from where a common vacuum level puts them."}, "search": ["the learned potential PET-MAD, with D3's dispersion, relaxed 32 placings, and has a work of separation of 0.89 J/m² for this one", "ZnSe ends, before relaxing and in one cell of its face, in ZnSe, ZnSe at 2.0 Å", "ScAs ends, before relaxing and in one cell of its face, in ScAs, ScAs at 2.7 Å"], "other_endings": [], "bonding": "shortest distance across 2.54 Å (As–Zn, the film's atom first); contacts within 1.17 times their covalent radii and 0.7 Å of both atoms' shortest: As–Zn 4.4 per nm² at 2.54 Å, Sc–Se 4.4 per nm² at 2.68–2.73 Å", "structure": {"cell_A": [[3.991, 0.0, 0.0], [0.0, 11.289, 0.0], [0.0, 0.0, 44.8]], "symbols": "Zn Se Zn Se Zn Se Zn Se Zn Se Zn Se Zn Se Zn Se Zn Se Zn Se Zn Se Zn Se Zn Se Zn Se Zn Se Zn Se Zn Se Zn Se Zn Se Zn Se Sc As Sc As Sc As Sc As Sc As Sc As Sc As Sc As Sc As Sc As Sc As Sc As Sc As Sc As Sc As", "substrate_atoms": 40, "positions_from_the_learned_potential_A": [[1.99, 3.24, 7.23], [3.99, 4.36, 6.6], [0.0, 11.28, 8.67], [2.0, 1.41, 8.77], [2.0, 2.83, 10.77], [0.0, 4.25, 10.72], [0.0, 0.0, 12.74], [2.0, 1.41, 12.74], [2.0, 2.82, 14.73], [0.0, 4.23, 14.73], [0.0, 0.0, 16.73], [2.0, 1.41, 16.73], [2.0, 2.82, 18.72], [0.0, 4.23, 18.72], [0.0, 11.19, 20.79], [2.0, 1.29, 20.64], [2.0, 2.87, 22.43], [0.0, 4.2, 22.54], [0.0, 0.31, 24.72], [2.0, 1.69, 24.53], [1.99, 8.88, 7.23], [3.99, 10.0, 6.6], [0.0, 5.63, 8.67], [2.0, 7.05, 8.77], [2.0, 8.48, 10.77], [0.0, 9.9, 10.72], [0.0, 5.64, 12.74], [2.0, 7.06, 12.74], [2.0, 8.47, 14.73], [0.0, 9.88, 14.73], [0.0, 5.64, 16.73], [2.0, 7.06, 16.73], [2.0, 8.47, 18.72], [0.0, 9.88, 18.72], [0.0, 5.73, 20.67], [2.0, 7.14, 20.75], [2.0, 8.47, 22.82], [0.0, 9.89, 22.92], [0.01, 5.33, 24.68], [2.0, 6.75, 24.57], [2.0, 9.97, 38.02], [0.01, 8.08, 38.2], [0.01, 8.08, 35.41], [2.0, 9.96, 35.38], [2.0, 9.96, 32.67], [0.0, 8.08, 32.67], [0.0, 8.06, 29.97], [2.0, 9.97, 30.02], [2.0, 9.91, 27.41], [0.0, 8.14, 27.29], [2.0, 6.21, 38.02], [0.01, 4.32, 38.2], [0.01, 4.32, 35.41], [2.0, 6.2, 35.38], [2.0, 6.2, 32.67], [0.0, 4.32, 32.67], [0.0, 4.33, 29.88], [2.0, 6.18, 29.93], [2.0, 6.3, 27.19], [0.0, 4.32, 27.0], [2.0, 2.44, 38.02], [0.01, 0.56, 38.2], [0.01, 0.56, 35.41], [2.0, 2.44, 35.38], [2.0, 2.44, 32.67], [0.0, 0.56, 32.67], [0.0, 0.58, 29.95], [2.0, 2.45, 29.88], [2.0, 2.42, 27.14], [0.0, 0.46, 27.23]], "relaxed_positions_A": [[1.99, 3.24, 7.23], [3.99, 4.36, 6.6], [0.0, 11.28, 8.67], [2.0, 1.41, 8.77], [2.0, 2.83, 10.77], [0.0, 4.25, 10.72], [0.0, 0.0, 12.74], [2.0, 1.41, 12.74], [2.0, 2.82, 14.73], [0.0, 4.23, 14.73], [0.0, 0.0, 16.73], [2.0, 1.41, 16.73], [2.0, 2.82, 18.72], [0.0, 4.23, 18.72], [0.0, 11.19, 20.79], [2.0, 1.3, 20.64], [2.0, 2.88, 22.44], [0.0, 4.21, 22.55], [0.0, 0.32, 24.71], [2.0, 1.68, 24.51], [1.99, 8.88, 7.23], [3.99, 10.0, 6.6], [0.0, 5.63, 8.67], [2.0, 7.05, 8.77], [2.0, 8.48, 10.77], [0.0, 9.9, 10.72], [0.0, 5.64, 12.74], [2.0, 7.06, 12.74], [2.0, 8.47, 14.73], [0.0, 9.88, 14.73], [0.0, 5.64, 16.73], [2.0, 7.06, 16.73], [2.0, 8.47, 18.72], [0.0, 9.88, 18.72], [0.0, 5.74, 20.67], [2.0, 7.14, 20.74], [2.0, 8.46, 22.82], [0.0, 9.89, 22.92], [0.0, 5.36, 24.69], [2.0, 6.76, 24.58], [2.0, 9.97, 38.05], [0.0, 8.08, 38.24], [0.0, 8.08, 35.44], [2.0, 9.96, 35.42], [2.0, 9.96, 32.7], [0.0, 8.08, 32.7], [0.0, 8.06, 29.99], [2.0, 9.97, 30.04], [2.0, 9.91, 27.44], [0.0, 8.14, 27.3], [2.0, 6.2, 38.05], [0.0, 4.32, 38.24], [0.0, 4.32, 35.44], [2.0, 6.2, 35.42], [2.0, 6.2, 32.7], [0.0, 4.32, 32.7], [0.0, 4.33, 29.91], [2.0, 6.18, 29.96], [2.0, 6.29, 27.22], [0.0, 4.32, 27.01], [2.0, 2.44, 38.05], [0.0, 0.56, 38.24], [0.0, 0.56, 35.44], [2.0, 2.44, 35.42], [2.0, 2.44, 32.7], [0.0, 0.55, 32.7], [0.0, 0.57, 29.99], [2.0, 2.45, 29.91], [2.0, 2.41, 27.15], [0.0, 0.46, 27.25]], "largest_force_eV_per_A": 0.026}, "notes_on_the_results": {"warnings": ["ScAs has few states at its Fermi level, which its faces, strain or doping can therefore move, and it's calculated without spin–orbit coupling."]}, "run_times": ["structure search with the learned potential PET-MAD and D3 (70 atoms): 59 s on 16 vCPUs (AMD EPYC).", "r²SCAN+rVV10 potentials and edges of a bulk crystal in our DFT code (2 atoms): 5 s on 16 vCPUs (Intel Xeon).", "HSE06 band edges of a bulk crystal in our DFT code (2 atoms): 6 s on 16 vCPUs (AMD EPYC).", "r²SCAN+rVV10 relaxation of a slab in our DFT code, 3 runs (30 to 70 atoms): 32 to 219 s each on 16 vCPUs (Intel Xeon).", "r²SCAN+rVV10 single point of a slab in our DFT code (70 atoms): 210 s on 60 vCPUs (AMD EPYC).", "r²SCAN+rVV10 single point of a slab in our DFT code, 2 runs (30 to 40 atoms): 135 to 218 s each on 16 vCPUs (Intel Xeon)."]}